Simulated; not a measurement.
{"property": "how strain changes a point defect's energies", "host": "monoclinic ZrO2", "formula": "ZrO2", "defect": "Cl on a site of O paired with an interstitial H", "symbol": "Cl_O–H_i", "method": "Plane-wave PAW DFT, in a supercell of 144 sites with one k-point away from Γ, Gaussian smearing of 0.01 eV and no symmetry, at 0 K and without vibrations, dispersion or spin–orbit coupling. Each charge starts from its own lowest site, structure and spin, which a search of many sites, rebonded shapes and random moves had found in r²SCAN and HSE06, without strain and with an older build. HSE06 relaxed the atoms to 0.005 eV/Å without strain, and to 0.01 at each strain of the series. DD-r²SCAN and r²SCAN each moved the atoms again, without strain. Each method has its own lattice and elastic constants, and its cutoff's middle is 510 eV in HSE06, 570 eV in DD-r²SCAN and 570 eV in r²SCAN. DD-r²SCAN is a dielectric-dependent global hybrid on r²SCAN, whose 20.6% of exact exchange is the inverse of r²SCAN's optical permittivity. Each relaxed cell was searched for lower electronic states, with an open shell's net spin held. A strained one starts from the unstrained structure and magnetic order, so another form may come lower under strain. Dipoles come from the stress less the perfect supercell's, averaged over the defect's own symmetry. Charged formation energies have Kumagai and Oba's correction, with r²SCAN's static permittivity and its slope in the strain. Their dipoles take the band edge's own slope, in place of the program's estimated offset.", "known_error": "Against measurements, and as a share of their mean size, HSE06 missed the volumes of 12 dopants in Si, Ge, GaAs and diamond by 20% on average, the pressure shifts of 16 levels in Si, Ge, GaAs and InP by 19%, and the traceless dipoles of 6 defects in Si and diamond by 26%, with every clear sign right. Most of those levels' shifts are largely the band's own. No other host was checked, and so no oxide or nitride.", "definitions": "Strain and stress are positive in tension. The conventional cell's a lies along x and its b in the plane of x and y, and tensors are listed as xx, yy, zz, yz, xz and xy. The elastic dipole is minus the formation energy's slope in the strain, with the atoms' chemical potentials fixed. The relaxation volume is that energy's slope in the pressure, where 1 Å³ is 6.24 meV/GPa. It's the crystal's change of volume at a fixed number of sites. An atom's listed neighbours are only its nearest, and may leave out bonds that are over about a tenth longer. A charged defect's values depend on where its electrons go, and have the Fermi level tied to the valence band's top unless they name the conduction band. Where a strain splits either edge, dipoles and slopes take its mean, while the series takes the highest valence state and the lowest conduction one. Under biaxial strain the crystal is a film on the named plane with a free face, and under uniaxial stress a bar along the named direction with free sides, both by linear elasticity. The values hold only for the printed form and its copies under the host's symmetry. Any form on an unlike site or along an unlike bond wasn't strained, though it can lie close in energy and have slopes of the other sign.", "notes": ["By the search it can also take the charge +4, at which it wasn't strained.", "All the methods share a supercell and k-point that needn't have the host's symmetry. Where an unpaired electron has nearly equal orbitals to choose from, that can pick one or turn the dipole."], "host_crystal": {"space_group": "P2_1/c", "a_b_c_Å": {"HSE06": [5.15, 5.197, 5.323], "DD-r²SCAN": [5.135, 5.199, 5.305], "r²SCAN": [5.153, 5.225, 5.33]}, "β_in_HSE06_degrees": 99.6, "volume_per_atom_Å3": {"HSE06": 11.71, "DD-r²SCAN": 11.65, "r²SCAN": 11.8}, "bulk_modulus_GPa": {"HSE06": 203, "DD-r²SCAN": 185, "r²SCAN": 176}, "elastic_constants_in_HSE06_GPa": {"C11": 344, "C12": 177, "C13": 107, "C15": 45, "C22": 393, "C23": 170, "C25": -6, "C33": 293, "C35": 1, "C44": 87, "C46": -10, "C55": 92, "C66": 130}, "band_gap_eV": {"HSE06": 5.3, "DD-r²SCAN": 6.02, "r²SCAN": 4.15}, "gap_under_pressure_meV_per_GPa": {"HSE06": -3.6, "DD-r²SCAN": 1.9, "r²SCAN": 0.8}, "dipole_to_add_per_unit_charge_for_the_conduction_band_in_HSE06_eV": [0.1, 3.7, -3.5, 0.0, -2.1, 0.0]}, "states": [{"charge": 2, "net_spin_μB": 0, "structure_in_HSE06": {"point_group_within_0.1_Å": "1", "in_words": "One H lies between the sites, with 1 O at 0.97 Å. One Cl has 2 Zr at 2.43 to 2.47 Å, 5 O at 2.62 to 2.80 Å and 1 Zr at 2.65 Å, and lies 0.81 Å from a site of O, which in the perfect crystal has 3 neighbours at a mean 2.08 Å. The host's other largest moves are O by 0.44 Å, Zr by 0.38 Å and O by 0.33 Å.", "nearest_atoms_Å": ["Cl -0.65 1.62 0.13", "H 0.62 -1.62 -0.08", "O 0.31 -0.81 0.35", "Zr 1.65 0.94 -0.21", "Zr -1.78 3.81 0.37", "Zr -1.21 1.34 -2.45", "O -2.65 2.57 -1.37", "O -1.02 3.12 2.34", "O -2.31 -0.19 -1.19", "O 0.60 0.37 -2.04"]}, "Bader_charges_and_volumes_in_HSE06": "H +0.61 e and 1.5 Å³; Cl -0.69 e and 18.8 Å³; the perfect host's O -1.36 e and 12.7 Å³; the perfect host's Zr +2.73 e and 9.8 Å³", "elastic_dipole_eV": {"HSE06": [6.7, 21.1, 5.1, 1.5, 2.4, -4.5], "DD-r²SCAN": [4.5, 21.0, 1.0, 1.4, 3.1, -4.5], "r²SCAN": [4.9, 20.2, 1.5, 1.3, 2.9, -4.3]}, "relaxation_volume_Å3": {"HSE06": 5.8, "DD-r²SCAN": 1.5, "r²SCAN": 2.2}, "relaxation_volume_with_the_Fermi_level_at_the_conduction_band_Å3": {"HSE06": 4.7, "DD-r²SCAN": 2.1, "r²SCAN": 2.5}, "slopes_of_the_formation_energy": {"meV_per_%_of_biaxial_strain": {"(0 0 1)": {"HSE06": -219, "DD-r²SCAN": -235, "r²SCAN": -226}}, "meV_per_%_of_strain_under_uniaxial_stress": {"[1 0 0]": {"HSE06": 36, "DD-r²SCAN": 65, "r²SCAN": 54}}}}, {"charge": 0, "net_spin_μB": 0, "structure_in_HSE06": {"point_group_within_0.1_Å": "1", "in_words": "One Cl lies between the sites, with 1 H at 2.40 Å, 2 Zr at 2.43 to 2.46 Å, 7 O at 2.54 to 2.90 Å and 2 Zr at 2.76 to 2.82 Å. One H lies between the sites, with 1 Zr at 1.95 Å, 1 Zr at 2.12 Å and 2 O at 2.21 to 2.31 Å. A site of O, which in the perfect crystal has 3 neighbours at a mean 2.08 Å, is empty, with 3 Zr at 2.11 to 2.36 Å from its middle. The host's other largest moves are O by 0.40 Å, O by 0.38 Å and Zr by 0.30 Å.", "nearest_atoms_Å": ["Cl 0.16 -0.78 -0.83", "H 0.03 0.97 0.82", "Zr 1.10 1.46 -0.74", "Zr 0.57 -0.78 1.89", "O -0.76 0.46 2.82", "O 2.22 0.22 0.91", "Zr -2.17 -1.43 -0.32", "O -1.16 -1.90 1.50", "O -0.94 -3.06 -0.94", "O 0.42 0.88 -2.85", "O 2.16 -2.36 -1.95", "O 1.70 -2.46 0.70", "Zr 1.45 -0.83 -3.34", "O 2.65 0.22 -1.73"]}, "Bader_charges_and_volumes_in_HSE06": "Cl -0.70 e and 17.3 Å³; H -0.53 e and 7.0 Å³", "elastic_dipole_eV": {"HSE06": [10.0, 14.8, 2.8, 0.9, 2.0, 5.2], "DD-r²SCAN": [10.2, 14.3, 3.7, 1.0, 2.2, 5.4], "r²SCAN": [10.1, 13.8, 3.7, 0.9, 2.1, 5.2]}, "relaxation_volume_Å3": {"HSE06": 5.4, "DD-r²SCAN": 5.1, "r²SCAN": 5.5}, "slopes_of_the_formation_energy": {"meV_per_%_of_biaxial_strain": {"(0 0 1)": {"HSE06": -214, "DD-r²SCAN": -200, "r²SCAN": -193}}, "meV_per_%_of_strain_under_uniaxial_stress": {"[1 0 0]": {"HSE06": -27, "DD-r²SCAN": -25, "r²SCAN": -29}}}}, {"charge": -1, "net_spin_μB": 1, "structure_in_HSE06": {"point_group_within_0.04_Å": "1", "in_words": "One Cl lies between the sites, with 1 H at 2.42 Å, 2 Zr at 2.43 to 2.46 Å, 7 O at 2.54 to 2.91 Å and 2 Zr at 2.72 to 2.84 Å. One H lies between the sites, with 1 Zr at 1.94 Å, 1 Zr at 2.10 Å and 2 O at 2.20 to 2.30 Å. A site of O, which in the perfect crystal has 3 neighbours at a mean 2.08 Å, is empty, with 2 Zr at 2.08 to 2.21 Å and 1 Zr at 2.39 Å from its middle. The host's other largest moves are O by 0.38 Å, O by 0.37 Å and Zr by 0.33 Å. The largest moments, in μB, are 0.44 on Zr.", "nearest_atoms_Å": ["Cl 0.13 0.78 -0.83", "H 0.06 -0.97 0.83", "Zr 1.09 -1.45 -0.74", "Zr 0.55 0.79 1.86", "O -0.78 -0.44 2.80", "O 2.23 -0.21 0.89", "Zr -2.17 1.49 -0.31", "O -1.17 1.95 1.49", "O -0.88 3.10 -0.99", "O 0.41 -0.87 -2.86", "O 1.71 2.47 0.68", "O 2.17 2.36 -1.97", "Zr 1.45 0.84 -3.35", "O 2.64 -0.21 -1.74"]}, "Bader_charges_and_volumes_in_HSE06": "Cl -0.71 e and 17.4 Å³; H -0.53 e and 6.8 Å³", "elastic_dipole_eV": {"HSE06": [14.0, 15.0, 3.0, -1.1, -0.4, -2.8], "DD-r²SCAN": [15.1, 14.5, 5.6, -1.2, -0.3, -2.8], "r²SCAN": [14.4, 14.1, 4.9, -1.1, -0.4, -3.4]}, "relaxation_volume_Å3": {"HSE06": 7.2, "DD-r²SCAN": 8.5, "r²SCAN": 8.5}, "relaxation_volume_with_the_Fermi_level_at_the_conduction_band_Å3": {"HSE06": 7.7, "DD-r²SCAN": 8.2, "r²SCAN": 8.3}, "slopes_of_the_formation_energy": {"meV_per_%_of_biaxial_strain": {"(0 0 1)": {"HSE06": -264, "DD-r²SCAN": -240, "r²SCAN": -237}}, "meV_per_%_of_strain_under_uniaxial_stress": {"[1 0 0]": {"HSE06": -78, "DD-r²SCAN": -87, "r²SCAN": -84}}}}], "levels": [{"transition": "(+2/0)", "above_the_valence_band_eV": {"HSE06": 3.84, "DD-r²SCAN": 4.21, "r²SCAN": 3.05}, "growth_of_its_distance_from_the_valence_band_meV_per_GPa": {"HSE06": -1, "DD-r²SCAN": 11, "r²SCAN": 10}, "growth_of_its_distance_from_the_conduction_band_meV_per_GPa": {"HSE06": -2, "DD-r²SCAN": -9, "r²SCAN": -9}}, {"transition": "(0/-1)", "above_the_valence_band_eV": {"HSE06": 4.96, "DD-r²SCAN": 5.41, "r²SCAN": 4.11}, "growth_of_its_distance_from_the_valence_band_meV_per_GPa": {"HSE06": 11, "DD-r²SCAN": 21, "r²SCAN": 18}, "growth_of_its_distance_from_the_conduction_band_meV_per_GPa": {"HSE06": -15, "DD-r²SCAN": -19, "r²SCAN": -18}}], "agreement_of_the_methods": "Each of the defect's volumes and slopes has 3 methods. Of the 15 that aren't close to zero, they differ on the sign of 1 (the shift of (+2/0) from the valence band), and their range is a median 16% of the largest size. They differ on the order of the charges' volumes.", "series_in_HSE06": {"hydrostatic_pressure": {"volume_change_%": [-1.5, 0.0, 1.5], "pressure_GPa": [2.91, 0.0, -3.05], "band_gap_eV": [5.294, 5.296, 5.311], "charge_+2": {"change_in_formation_energy_meV": [78, 0, -144], "the_same_at_the_conduction_band_meV": [74, 0, -115], "mean_distance_from_H_to_its_1_nearest_O_Å": [0.97, 0.972, 0.973], "mean_distance_from_Cl_to_its_3_nearest_Zr_Å": [2.519, 2.519, 2.518]}, "charge_0": {"change_in_formation_energy_meV": [104, 0, -106], "mean_distance_from_Cl_to_its_1_nearest_H_Å": [2.4, 2.404, 2.408], "mean_distance_from_H_to_its_2_nearest_Zr_Å": [2.025, 2.037, 2.047]}, "charge_-1": {"change_in_formation_energy_meV": [147, 0, -133], "mean_distance_from_Cl_to_its_1_nearest_H_Å": [2.416, 2.419, 2.421], "mean_distance_from_H_to_its_2_nearest_Zr_Å": [2.006, 2.018, 2.028]}, "(+2/0)_above_the_valence_band_eV": [3.853, 3.84, 3.859], "(0/-1)_above_the_valence_band_eV": [5.002, 4.959, 4.933]}, "biaxial_strain_on_(0 0 1)": {"strain_%": [-2.0, -1.0, 0.0, 1.0, 2.0], "stress_GPa": [-8.19, -4.09, 0.0, 3.97, 7.74], "volume_change_per_unit_strain": 1.05, "band_gap_eV": [5.553, 5.396, 5.296, 5.226, 5.17], "rise_of_the_valence_top_beyond_its_mean_slope_meV": [-42, -12, 0, -10, -36], "charge_+2": {"change_in_formation_energy_meV": [441, 212, 0, -226, -463], "the_same_at_the_conduction_band_meV": [955, 412, 0, -366, -715], "mean_distance_from_H_to_its_1_nearest_O_Å": [0.972, 0.972, 0.972, 0.972, 0.971], "mean_distance_from_Cl_to_its_3_nearest_Zr_Å": [2.503, 2.511, 2.519, 2.527, 2.537]}, "charge_0": {"change_in_formation_energy_meV": [473, 221, 0, -210, -417], "mean_distance_from_Cl_to_its_1_nearest_H_Å": [2.398, 2.397, 2.404, 2.416, 2.43], "mean_distance_from_H_to_its_2_nearest_Zr_Å": [2.071, 2.052, 2.037, 2.026, 2.019]}, "charge_-1": {"change_in_formation_energy_meV": [608, 281, 0, -251, -487], "mean_distance_from_Cl_to_its_1_nearest_H_Å": [2.414, 2.415, 2.419, 2.43, 2.441], "mean_distance_from_H_to_its_2_nearest_Zr_Å": [2.045, 2.03, 2.018, 2.009, 2.002]}, "(+2/0)_above_the_valence_band_eV": [3.857, 3.845, 3.84, 3.848, 3.863], "(0/-1)_above_the_valence_band_eV": [5.094, 5.019, 4.959, 4.918, 4.889]}, "uniaxial_stress_along_[1 0 0]": {"strain_%": [-1.0, 0.0, 1.0], "stress_GPa": [-2.3, 0.0, 2.43], "volume_change_per_unit_strain": 0.47, "band_gap_eV": [5.296, 5.296, 5.285], "charge_+2": {"change_in_formation_energy_meV": [-42, 0, 25], "the_same_at_the_conduction_band_meV": [-42, 0, 3], "mean_distance_from_H_to_its_1_nearest_O_Å": [0.971, 0.972, 0.973], "mean_distance_from_Cl_to_its_3_nearest_Zr_Å": [2.522, 2.519, 2.515]}, "charge_0": {"change_in_formation_energy_meV": [24, 0, -32], "mean_distance_from_Cl_to_its_1_nearest_H_Å": [2.4, 2.404, 2.409], "mean_distance_from_H_to_its_2_nearest_Zr_Å": [2.047, 2.037, 2.028]}, "charge_-1": {"change_in_formation_energy_meV": [76, 0, -81], "mean_distance_from_Cl_to_its_1_nearest_H_Å": [2.415, 2.419, 2.424], "mean_distance_from_H_to_its_2_nearest_Zr_Å": [2.024, 2.018, 2.012]}, "(+2/0)_above_the_valence_band_eV": [3.873, 3.84, 3.812], "(0/-1)_above_the_valence_band_eV": [5.011, 4.959, 4.91]}}, "run_times": ["HSE06 relaxation and search for lower states of the perfect supercell, in the DFT code (144 atoms): 37 s on one H200.", "HSE06 relaxation and search for lower states, in the DFT code (145 atoms): 33 s on one H100.", "HSE06 relaxations and searches for lower states under strain of the perfect supercell, in the DFT code, 2 runs (144 atoms): 54 to 107 s each on one H100.", "HSE06 relaxations and searches for lower states under strain of the perfect supercell, in the DFT code (144 atoms): 51 s on one H200.", "HSE06 relaxations and searches for lower states under strain, in the DFT code, 3 runs (145 atoms): 197 to 215 s each on one H200.", "HSE06 relaxation and search for lower states, in the DFT code, 2 runs (145 atoms): 31 to 32 s each on one H200.", "DD-r²SCAN relaxation and search for lower states of the perfect supercell, in the DFT code (144 atoms): 49 s on one H200.", "DD-r²SCAN relaxation and search for lower states, in the DFT code, 3 runs (145 atoms): 43 to 56 s each on one H200.", "r²SCAN relaxation and search for lower states of the perfect supercell, in the DFT code (144 atoms): 147 s on 8 vCPUs (AMD EPYC).", "r²SCAN relaxation and search for lower states, in the DFT code, 3 runs (145 atoms): 247 to 265 s each on 8 vCPUs (AMD EPYC, Intel Xeon)."]}